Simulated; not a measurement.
{"formula": "CuP15", "space_group": "P-1", "property": "band gap", "method": {"name": "HSE06, without phonons or spin–orbit coupling, but for the values that name the coupling", "program": "dft", "known_error": "In our tests on 80 compounds of Cu or Ag, HSE06 missed the measured gap by 0.35 eV on average, and was usually too narrow."}, "notes": ["Whether the gap is direct is left open, since the calculated cell is nearly 3 copies of a smaller one, whose bands it folds together."], "values": {"band_gap_eV": 1.79, "gap_type": null, "least_direct_gap_eV": null, "band_gap_with_spin_orbit_eV": 1.78}, "structure": {"cell": {"a": 6.981, "b": 8.866, "c": 10.96, "alpha": 101.86, "beta": 97.26, "gamma": 105.4}, "sites": [["Cu", "2i", 0.129, 0.2741, 0.4928], ["P", "2i", 0.0593, 0.4493, 0.2167], ["P", "2i", 0.0404, 0.8353, 0.3623], ["P", "2i", 0.1047, 0.658, 0.6455], ["P", "2i", 0.111, 0.2277, 0.841], ["P", "2i", 0.161, 0.837, 0.0756], ["P", "2i", 0.1881, 0.0902, 0.1617], ["P", "2i", 0.1862, 0.4904, 0.8987], ["P", "2i", 0.2466, 0.6822, 0.3429], ["P", "2i", 0.2557, 0.0893, 0.3668], ["P", "2i", 0.2947, 0.8848, 0.7806], ["P", "2i", 0.3278, 0.5299, 0.6034], ["P", "2i", 0.4063, 0.7825, 0.205], ["P", "2i", 0.4457, 0.5481, 0.8], ["P", "2i", 0.4755, 0.1925, 0.1055], ["P", "2i", 0.4592, 0.9913, 0.6473]], "relaxed_in": "r²SCAN+rVV10", "starting_structure": "a guess, made by putting other elements into another crystal's structure, and relaxing or resizing it with learned potentials"}, "ground_state": {"method": "r²SCAN+rVV10", "program": "dft", "energy_above_hull_meV_per_atom": 30, "band_gap_eV": 1.29, "magnetic_order": "none"}, "notes_on_the_results": {"notes": ["The gap with spin–orbit coupling is HSE06's, less the 0.01 eV that the coupling takes from the gap in r²SCAN on this structure."]}, "run_times": {"this_property": ["HSE06 single point with band energies (32 atoms, 16 k-points, bands at 10 k-points): 43 s on 32 vCPUs (AMD EPYC).", "r²SCAN single point, 2 runs (32 atoms): 8 s (16 k-points) and 20 s (72 k-points) on 16 vCPUs (AMD EPYC).", "r²SCAN single point with band energies, 4 runs (32 atoms, 16 k-points): from 18 s (bands at 30 k-points) to 27 s (bands at 75 k-points) on 16 vCPUs (AMD EPYC), summing to 90 s.", "r²SCAN+SOC single point with band energies (32 atoms, 16 k-points, with a search for the band edges over many further k-points): 36 s on 16 vCPUs (AMD EPYC).", "Together these used 64 vCPU-minutes.", "Of these, the runs added for a study of the band edges with spin–orbit coupling (methods run: r²SCAN, r²SCAN+SOC) used 41 vCPU-minutes.", "A calculation may also rest on runs that weren't added for it."]}}